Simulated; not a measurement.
{"material": "C2/m Ga₂O₃(100) on P-4m2 InGaAs₂(001) [zincblende (100)]", "family": "junctions of semiconductors and insulators", "design": {"substrate": "InGaAs2", "film": "Ga2O3", "fit": 1}, "method": "One abrupt interface between two stoichiometric slabs in vacuum, at 0 K, with the film strained to the substrate. Indices are on the axes of each space group's standard setting. Each crystal was relaxed beforehand in r²SCAN+rVV10 in VASP. The learned potential PET-MAD ranked its faces and endings, and with D3 chose the arrangement, and but for magnetic metals and some other magnets set the film's thinning and inner displacements and each slab's far face, which DFT holds as they are. r²SCAN+rVV10 in our DFT code (PAW, 480 eV, dipole correction) relaxed up to 6 Å on each side of the interface, and the same atoms of each slab alone, for up to three pairs of endings. The values are those of the pair with the highest work of separation less the cost of its two cuts, which is the potential's less what the bare slabs gain in DFT. Band edges are those of the unstrained bulk crystals in HSE06, plus any spin–orbit shift from r²SCAN in VASP, lined up by the atoms' potentials in each slab's middle, and followed to the interface along any field there.", "check_against_measurements": {"summary": "The valence offsets were compared with published measurements on 103 pairs, whatever face was measured, and the conduction offsets on 40, many of them derived from measured gaps. They were 0.91 and 0.93 eV off (root mean square). Half of the valence offsets were within 0.38 eV, but 19 missed by over 1 eV, and the worst by 3.9 eV. Sorted afterwards, those with a face that is said to be made neutral by a partly filled plane, or with a warning of a field, did no better than predicting no change, and those with a gap of over 6 eV were about 1.2 eV off. The work and the dipole are unchecked. About a fifth of the library was added after this comparison: most of its magnets, ordered alloys and semimetals, every crystal of over 24 atoms, and those with Pr, Nd or a noble gas.", "properties": {"valence offset": {"bar": "missed, with a mean error in a change of 0.92 eV, against a bar of 0.35 and 1.76 for predicting no change", "least_change_taken_as_resolved": "0.95 eV"}, "conduction offset": {"bar": "missed, with a mean error in a change of 0.70 eV, against a bar of 0.35 and 1.42 for predicting no change", "least_change_taken_as_resolved": "0.95 eV"}}}, "warnings": ["Under this face, InGaAs₂'s ordered cell has planes with unlike shares of In and Ga, where a random alloy's are alike. So its bare levels and the values belong to this ordering and ending, and needn't be the alloy's.", "InGaAs₂ is a small ordered cell, which stands for a crystal whose mixed atoms are usually disordered. Its gap and band edges may differ from a random one's by a few tenths of an eV.", "Nothing tests how far the two crystals would react in time, or whether this interface could be grown. Other faces, endings or oxygen contents can give very different values."], "caution": "Some of these results are doubtful; see the notes after them.", "substrate": {"formula": "InGaAs2", "space_group": "P-4m2", "lattice_lengths_A": [4.129, 4.129, 5.929], "face": "(001)", "cells_in_the_ending": 2, "outer_planes_before_relaxing": "Ga, As₂ at 1.4 Å, In₂ at 3.0 Å", "on_the_relaxed_bare_face": "each element's outermost atom lies at a depth of 0.0 Å for Ga, 0.0 Å for As and 1.7 Å for In", "hse06_gap_eV": 0.56, "r2scan_rvv10_gap_without_spin_orbit_coupling_eV": 0.33, "spin_orbit_coupling_included": true, "bare_ionisation_energy_eV": 4.89, "bare_electron_affinity_eV": 4.33}, "film": {"formula": "Ga2O3", "space_group": "C2/m", "lattice_lengths_A": [12.235, 3.04, 5.807], "face": "(100)", "cells_in_the_ending": 1, "outer_planes_before_relaxing": "GaO₂, Ga at 1.0 Å, O₂ at 2.1 Å", "on_the_relaxed_bare_face": "each element's outermost atom lies at a depth of 0.0 Å for O and 0.3 Å for Ga", "note": "The lattice lengths are the unstrained crystal's, and the bare levels the strained film's.", "hse06_gap_eV": 4.17, "r2scan_rvv10_gap_without_spin_orbit_coupling_eV": 2.97, "spin_orbit_coupling_included": true, "bare_ionisation_energy_eV": 8.24, "bare_electron_affinity_eV": 4.07}, "fit": "2 cells of Ga₂O₃(100) on 2 of InGaAs₂(001), with [010] along [110], in 34.1 Å² and 112 atoms; the film is strained by +0.5% and −4.0% in the plane and +2.0% along its normal", "values": {"valence_offset_eV": -3.6, "conduction_offset_eV": 0.01, "work_of_separation_J_per_m2": 0.58, "shortest_distance_across_A": 2.05, "interface_dipole_eV": -0.25, "alignment": "between types I and II, as the two conduction edges are nearly level"}, "standard_errors": {}, "definitions": {"valence_offset_eV": "The film's valence edge less the substrate's.", "conduction_offset_eV": "The film's conduction edge less the substrate's.", "work_of_separation_J_per_m2": "The energy to part the interface into two relaxed slabs, with the film still strained.", "shortest_distance_across_A": "The shortest distance between an atom of the substrate and one of the film.", "interface_dipole_eV": "How far joining raises the film's levels against the substrate's, from where a common vacuum level puts them."}, "search": ["the learned potential PET-MAD, with D3's dispersion, relaxed 32 placings of 2 pairs of endings, and has a work of separation of 0.60 J/m² for this one", "InGaAs₂(001) is made neutral by a partly filled outer plane, and ends, before relaxing and in 2 cells of its face, in Ga, As₂ at 1.4 Å, In₂ at 3.0 Å", "Ga₂O₃ ends, before relaxing and in one cell of its face, in GaO₂, Ga at 1.0 Å, O₂ at 2.1 Å", "InGaAs₂'s indices are on its ordered cell's axes, and its (001) is the (100) face of its parent zincblende"], "other_endings": ["in the same DFT with InGaAs₂ ending in In, As₂ at 1.6 Å, Ga₂ at 3.0 Å, which ranks 0.05 J/m² behind: valence offset −3.81 eV, conduction offset −0.21 eV, dipole −0.10 eV and work of separation 0.57 J/m², with a bare ionisation energy of 4.52 eV for InGaAs₂ and O–In nearest across (its joined cell's furthest atom, of In, moved 1.00 Å; less sure, for charge in r²SCAN's own bands)"], "bonding": "shortest distance across 2.05 Å (O–Ga, the film's atom first); contacts within 1.17 times their covalent radii and 0.7 Å of both atoms' shortest: O–Ga 2.9 per nm² at 2.05 Å, Ga–As 2.9 per nm² at 2.71 Å", "structure": {"cell_A": [[4.129, 4.129, 0.0], [-4.129, 4.129, 0.0], [0.0, 0.0, 60.48]], "symbols": "Ga As As In In As As Ga Ga As As In In As As Ga Ga As As In In As As Ga Ga As As In In As As Ga O O Ga Ga O O Ga Ga O O O O Ga Ga O O Ga Ga O O O O Ga Ga O O Ga Ga O O O O Ga Ga O O Ga Ga O O O O Ga Ga O O Ga Ga O O O O Ga Ga O O Ga Ga O O O O Ga Ga O O Ga Ga O O O O Ga Ga O O Ga Ga O O", "substrate_atoms": 32, "positions_from_the_learned_potential_A": [[-2.06, 6.19, 7.18], [2.06, 4.36, 7.21], [-2.07, 3.89, 7.21], [-0.0, 8.25, 8.9], [-0.0, 4.12, 8.9], [0.0, 6.19, 10.52], [-0.0, 2.06, 10.52], [2.06, 2.06, 11.88], [-2.06, 2.06, 11.88], [2.06, 4.13, 13.24], [-2.06, 4.13, 13.24], [0.0, 0.0, 14.84], [0.0, 4.13, 14.84], [0.0, 6.19, 16.44], [0.0, 2.06, 16.44], [2.06, 2.06, 17.8], [-2.06, 2.06, 17.8], [2.06, 4.13, 19.17], [-2.06, 4.13, 19.17], [0.0, 0.0, 20.77], [0.0, 4.13, 20.77], [0.0, 6.19, 22.37], [0.0, 2.06, 22.37], [2.06, 2.06, 23.73], [-2.06, 2.06, 23.73], [2.05, 4.13, 25.08], [-2.06, 4.13, 25.08], [-0.01, 0.03, 26.68], [-0.01, 4.09, 26.72], [-0.16, 6.21, 28.31], [0.3, 2.04, 28.31], [-1.98, 2.04, 28.85], [-2.03, 4.04, 53.3], [-0.23, 2.24, 53.28], [-0.1, 4.17, 53.0], [0.94, 1.07, 52.41], [1.98, 2.1, 51.29], [-0.12, 4.2, 51.11], [-1.12, 3.14, 50.03], [3.98, 4.23, 49.33], [0.01, 2.0, 49.18], [-2.26, 4.28, 49.11], [-2.08, 6.15, 47.27], [1.87, 6.35, 47.18], [-2.1, 4.13, 47.09], [0.93, 3.15, 46.28], [-0.08, 2.09, 45.18], [-2.2, 4.22, 45.15], [-1.14, 5.23, 44.06], [-0.18, 2.18, 43.24], [-0.02, 4.09, 43.15], [1.87, 2.22, 43.06], [-0.02, 2.03, 41.21], [-2.26, 4.29, 41.12], [2.02, 2.07, 41.03], [-1.14, 3.15, 40.22], [-0.08, 4.16, 39.12], [1.92, 2.16, 39.09], [0.92, 1.1, 37.99], [1.88, 6.31, 37.18], [-2.09, 4.1, 37.09], [-0.2, 2.22, 37.0], [-0.01, 4.1, 35.14], [3.9, 4.3, 35.05], [-0.06, 2.08, 34.99], [-1.12, 5.25, 34.2], [-2.14, 4.14, 33.16], [-0.15, 2.16, 33.01], [0.86, 3.22, 31.91], [-2.2, 4.28, 31.31], [2.02, 2.05, 31.07], [-0.3, 4.33, 30.97], [0.04, 6.1, 53.3], [1.84, 4.31, 53.28], [1.97, 6.24, 53.0], [3.01, 3.14, 52.41], [4.04, 4.16, 51.29], [1.94, 6.26, 51.11], [0.94, 5.2, 50.03], [1.92, 2.16, 49.33], [2.08, 4.07, 49.18], [-0.2, 6.34, 49.11], [-0.02, 8.22, 47.27], [-0.19, 4.28, 47.18], [-0.04, 6.19, 47.09], [3.0, 5.21, 46.28], [1.99, 4.15, 45.18], [-0.14, 6.29, 45.15], [0.92, 7.29, 44.06], [1.89, 4.24, 43.24], [2.04, 6.16, 43.15], [3.94, 4.28, 43.06], [2.04, 4.09, 41.21], [-0.19, 6.35, 41.12], [4.09, 4.13, 41.03], [0.93, 5.21, 40.22], [1.98, 6.22, 39.12], [3.99, 4.23, 39.09], [2.98, 3.17, 37.99], [-0.18, 4.25, 37.18], [-0.03, 6.16, 37.09], [1.87, 4.29, 37.0], [2.05, 6.16, 35.15], [1.85, 2.24, 35.05], [2.0, 4.15, 34.98], [0.9, 7.27, 34.22], [-0.07, 6.24, 33.07], [1.91, 4.24, 32.99], [3.02, 5.2, 31.94], [-0.19, 6.28, 31.1], [0.05, 8.2, 31.02], [1.92, 6.34, 30.84]], "relaxed_positions_A": [[-2.06, 6.19, 7.18], [2.06, 4.36, 7.21], [-2.07, 3.89, 7.21], [-0.0, 8.25, 8.9], [-0.0, 4.12, 8.9], [0.0, 6.19, 10.52], [-0.0, 2.06, 10.52], [2.06, 2.06, 11.88], [-2.06, 2.06, 11.88], [2.06, 4.13, 13.24], [-2.06, 4.13, 13.24], [0.0, 0.0, 14.84], [0.0, 4.13, 14.84], [0.0, 6.19, 16.44], [0.0, 2.06, 16.44], [2.06, 2.06, 17.8], [-2.06, 2.06, 17.8], [2.06, 4.13, 19.17], [-2.06, 4.13, 19.17], [0.0, 0.0, 20.77], [0.0, 4.13, 20.77], [0.0, 6.19, 22.37], [0.0, 2.06, 22.37], [2.06, 2.06, 23.73], [-2.06, 2.06, 23.73], [2.05, 4.13, 25.09], [-2.07, 4.13, 25.09], [-0.01, 0.06, 26.68], [-0.01, 4.07, 26.7], [-0.11, 6.21, 28.32], [0.33, 2.06, 28.36], [-1.95, 2.05, 28.83], [-2.03, 4.04, 53.29], [-0.23, 2.24, 53.27], [-0.1, 4.17, 53.0], [0.94, 1.07, 52.4], [1.98, 2.1, 51.28], [-0.12, 4.2, 51.1], [-1.13, 3.14, 50.03], [3.98, 4.23, 49.32], [0.01, 2.0, 49.17], [-2.26, 4.27, 49.1], [-2.09, 6.15, 47.27], [1.87, 6.34, 47.18], [-2.1, 4.12, 47.09], [0.93, 3.14, 46.27], [-0.08, 2.08, 45.17], [-2.21, 4.22, 45.14], [-1.15, 5.22, 44.05], [-0.18, 2.18, 43.23], [-0.03, 4.09, 43.14], [1.87, 2.22, 43.05], [-0.03, 2.03, 41.2], [-2.26, 4.28, 41.11], [2.02, 2.06, 41.02], [-1.14, 3.15, 40.21], [-0.08, 4.15, 39.11], [1.92, 2.16, 39.08], [0.91, 1.1, 37.99], [1.88, 6.31, 37.17], [-2.09, 4.09, 37.08], [-0.2, 2.22, 36.99], [-0.02, 4.1, 35.15], [3.9, 4.3, 35.07], [-0.06, 2.07, 34.96], [-1.13, 5.25, 34.17], [-2.15, 4.14, 33.16], [-0.15, 2.16, 33.03], [0.86, 3.21, 31.91], [-2.2, 4.25, 31.3], [2.01, 2.03, 31.09], [-0.3, 4.32, 30.99], [0.03, 6.1, 53.29], [1.83, 4.3, 53.27], [1.96, 6.23, 53.0], [3.0, 3.13, 52.4], [4.04, 4.16, 51.28], [1.94, 6.26, 51.1], [0.94, 5.2, 50.03], [1.91, 2.16, 49.32], [2.07, 4.06, 49.17], [-0.2, 6.34, 49.1], [-0.02, 8.21, 47.27], [-0.19, 4.28, 47.18], [-0.04, 6.19, 47.09], [2.99, 5.21, 46.27], [1.99, 4.15, 45.17], [-0.14, 6.28, 45.14], [0.92, 7.29, 44.05], [1.89, 4.24, 43.23], [2.04, 6.15, 43.14], [3.93, 4.28, 43.05], [2.04, 4.09, 41.2], [-0.2, 6.35, 41.11], [4.08, 4.13, 41.02], [0.93, 5.21, 40.21], [1.98, 6.22, 39.11], [3.98, 4.22, 39.08], [2.98, 3.16, 37.99], [-0.18, 4.24, 37.17], [-0.03, 6.16, 37.08], [1.87, 4.28, 36.99], [2.04, 6.16, 35.16], [1.85, 2.24, 35.05], [2.0, 4.14, 34.95], [0.89, 7.26, 34.2], [-0.08, 6.24, 33.05], [1.91, 4.24, 33.0], [3.01, 5.21, 31.93], [-0.19, 6.27, 31.03], [0.05, 8.2, 31.03], [1.92, 6.34, 30.86]], "largest_force_eV_per_A": 0.074}, "notes_on_the_results": {"known_limit": "Our DFT code often warns that a k-mesh, which is shifted off Γ, lacks the crystal's symmetry. For 107 bulk crystals with that warning, the HSE06 gaps were within 0.1 eV of VASP's. Its effect on the slabs is untested. ", "warnings": ["InGaAs₂'s bare levels, and so the dipole, are those of its partly filled plane, and may be far from a real surface's. So may the line-up, where the crystals hardly bond.", "Alone, the slab of InGaAs₂ has rearranged, moving an atom of Ga by 1.2 Å, much as in the joined cell. Its bare levels are that slab's, and the work is measured against it."]}, "run_times": ["structure search with the learned potential PET-MAD and D3 (112 atoms): 252 s on 16 vCPUs (Intel Xeon).", "r²SCAN+rVV10 potentials and edges of a bulk crystal in our DFT code, 2 runs (4 to 10 atoms): 6 s each on 16 vCPUs (AMD EPYC).", "HSE06 band edges of a bulk crystal in our DFT code, 2 runs (4 to 10 atoms): 7 to 10 s each on 16 vCPUs (AMD EPYC).", "r²SCAN+rVV10 relaxation of a slab in our DFT code, 5 runs (32 to 112 atoms): 62 to 876 s each on 16 vCPUs (AMD EPYC, Intel Xeon).", "r²SCAN+rVV10 single point of a slab in our DFT code, 5 runs (32 to 112 atoms): 25 to 202 s each on 16 vCPUs (AMD EPYC, Intel Xeon)."]}